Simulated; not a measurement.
{"series": "Diffusion of Cl in place of Ni, with one Ni vacancy, along interfaces of NiAl (CsCl type)", "what_changes": "the liner or cap", "about": "These values are gathered from the members' own records, and the series may have further members that aren't given here. A pair of members is compared in the methods that have both. The methods disagree on it if two put it in opposite orders, each by more than any stated margin, and it's otherwise too close to tell if one is within that margin. Signs are counted likewise. A percentage is null where the mean size is within the margin. Agreement between methods doesn't show that they're right.", "quantities": [{"quantity": "migration barrier in the easiest direction, in eV", "methods_and_checks": [{"for": ["coincidence interface of NiAl(110) with N-terminated wurtzite AlN(000-1)", "coincidence interface of NiAl(110) with O-terminated α-quartz SiO2(0001)", "coincidence interface of NiAl(110) with Ru(0001)", "coincidence interface of NiAl(110) with Si-terminated 3C-SiC(111)", "coincidence interface of NiAl(110) with Ta-terminated WC-type TaN(0001)", "coincidence interface of NiAl(110) with bcc Ta(110)"], "about": "r²SCAN forms and saddles in the DFT code, from a learned potential's search, with the other methods as single points on those structures, scaled to their own lattices. They're at 0 K, with one defect in a small periodic cell. Each migration barrier counts from the lowest state in its own cell, so an interface that binds the mover can have a higher one than the crystal and still carry more. A migration barrier leaves out the cost of forming the defect. Antisites weren't sought beside a guest, while one of the host's own defects stands for any small group that was found with that atom less or more. Guests weren't tried inside the liner or cap. This sort missed its lab check, of activation energies along wires' interfaces. Differences between liners or caps were off by 0.39 eV, or 128% of their measured size. Real liners and caps are often amorphous, and ours are crystals."}, {"for": ["coincidence interface of NiAl(110) with two sheets of graphene"], "about": "r²SCAN+rVV10 forms and saddles in the DFT code, from a learned potential's search, with the other methods as single points on those structures, scaled to their own lattices. They're at 0 K, with one defect in a small periodic cell. Each migration barrier counts from the lowest state in its own cell, so an interface that binds the mover can have a higher one than the crystal and still carry more. A migration barrier leaves out the cost of forming the defect. Antisites weren't sought beside a guest, while one of the host's own defects stands for any small group that was found with that atom less or more. Guests weren't tried inside the liner or cap. This sort missed its lab check, of activation energies along wires' interfaces. Differences between liners or caps were off by 0.39 eV, or 128% of their measured size. Real liners and caps are often amorphous, and ours are crystals."}], "members": [{"member": "coincidence interface of NiAl(110) with N-terminated wurtzite AlN(000-1)", "note": "At the interface a lone Ni vacancy's lowest route passes through antisites in r²SCAN. Those weren't sought systematically beside the guest, so the guest's barrier may be too high, and its values don't compare with that vacancy's. The clean interface already has Ni on a site of the crystal's Al (2.8 Å from the plane). Sites here are named by their atoms in the clean cell. So a guest or vacancy in such an atom's place is really on the other sublattice, and its binding includes that antisite's removal, while the other element in its place restores the crystal's order.", "r²SCAN": 3.16, "PBEsol": 3.01, "RPBE": 2.92}, {"member": "coincidence interface of NiAl(110) with O-terminated α-quartz SiO2(0001)", "note": "The migration barrier in the easiest direction may be too high, as a route that might be lower wasn't finished. At the interface a lone Ni vacancy's lowest route passes through antisites in r²SCAN. Those weren't sought systematically beside the guest, so the guest's barrier may be too high, and its values don't compare with that vacancy's. The clean interface already has Ni on sites of the crystal's Al (1.3 to 1.6 Å from the plane). Sites here are named by their atoms in the clean cell. So a guest or vacancy in such an atom's place is really on the other sublattice, and its binding includes that antisite's removal, while the other element in its place restores the crystal's order.", "r²SCAN": 2.74, "PBEsol": 2.84, "RPBE": 2.41}, {"member": "coincidence interface of NiAl(110) with Ru(0001)", "note": "For Cl in place of Ni, with one Ni vacancy, at the interface: its route along [1-10] passes a form with an atom on another element's site, and such routes weren't sought systematically. At the interface a lone Ni vacancy's lowest route passes through antisites in r²SCAN. Those weren't sought systematically beside the guest, so the guest's barrier may be too high, and its values don't compare with that vacancy's.", "r²SCAN": 2.58, "PBEsol": 2.43, "RPBE": 2.22}, {"member": "coincidence interface of NiAl(110) with Si-terminated 3C-SiC(111)", "note": "For Cl in place of Ni, with one Ni vacancy, at the interface: its route along [1-10] passes a form with an atom on another element's site, and such routes weren't sought systematically.", "r²SCAN": 3.19, "PBEsol": 3.11, "RPBE": 2.76}, {"member": "coincidence interface of NiAl(110) with Ta-terminated WC-type TaN(0001)", "note": "For Cl in place of Ni, with one Ni vacancy, at the interface: its route along [001] passes a form with an atom on another element's site, and such routes weren't sought systematically. At the interface a lone Ni vacancy's lowest route passes through antisites in r²SCAN. Those weren't sought systematically beside the guest, so the guest's barrier may be too high, and its values don't compare with that vacancy's.", "r²SCAN": 4.07, "PBEsol": 3.78, "RPBE": 3.5}, {"member": "coincidence interface of NiAl(110) with bcc Ta(110)", "note": "For Cl in place of Ni, with one Ni vacancy, at the interface: its route along [001] passes a form with an atom on another element's site, and such routes weren't sought systematically. At the interface a lone Ni vacancy's lowest route passes through antisites in r²SCAN. Those weren't sought systematically beside the guest, so the guest's barrier may be too high, and its values don't compare with that vacancy's.", "r²SCAN": 2.19, "PBEsol": 2.01, "RPBE": 1.85}, {"member": "coincidence interface of NiAl(110) with two sheets of graphene", "note": "For Cl in place of Ni, with one Ni vacancy, at the interface: its route along [001] passes a form with an atom on another element's site, and such routes weren't sought systematically.", "r²SCAN+rVV10": 2.67, "rev-vdW-DF2": 2.37, "RPBE+D4": 2.56}], "agreement": {"margin": 0.05, "all methods": {"on_each_member's_sign": {"agree": 7, "disagree": 0}, "on_each_pair's_order": {"agree": 14, "disagree": 1}}, "PBEsol against r²SCAN": {"on_each_member's_sign": {"agree": 6, "disagree": 0}, "on_each_pair's_order": {"agree": 14, "disagree": 0, "too_close_to_tell": 1}, "mean_difference": -0.125, "mean_absolute_difference_as_percent_of_the_mean_size": 5.3, "mean_absolute_difference_in_changes_between_members_as_percent_of_their_mean_size": 19.3}, "RPBE against r²SCAN": {"on_each_member's_sign": {"agree": 6, "disagree": 0}, "on_each_pair's_order": {"agree": 14, "disagree": 0, "too_close_to_tell": 1}, "mean_difference": -0.378, "mean_absolute_difference_as_percent_of_the_mean_size": 12.7, "mean_absolute_difference_in_changes_between_members_as_percent_of_their_mean_size": 16.9}}}, {"quantity": "segregation energy of the lowest state, in eV (negative where it's bound)", "methods_and_checks": [{"for": ["coincidence interface of NiAl(110) with N-terminated wurtzite AlN(000-1)", "coincidence interface of NiAl(110) with O-terminated α-quartz SiO2(0001)", "coincidence interface of NiAl(110) with Ru(0001)", "coincidence interface of NiAl(110) with Si-terminated 3C-SiC(111)", "coincidence interface of NiAl(110) with Ta-terminated WC-type TaN(0001)", "coincidence interface of NiAl(110) with bcc Ta(110)"], "about": "r²SCAN forms and saddles in the DFT code, from a learned potential's search, with the other methods as single points on those structures, scaled to their own lattices. They're at 0 K, with one defect in a small periodic cell. Each migration barrier counts from the lowest state in its own cell, so an interface that binds the mover can have a higher one than the crystal and still carry more. A migration barrier leaves out the cost of forming the defect. Antisites weren't sought beside a guest, while one of the host's own defects stands for any small group that was found with that atom less or more. Guests weren't tried inside the liner or cap. This sort missed its lab check, of activation energies along wires' interfaces. Differences between liners or caps were off by 0.39 eV, or 128% of their measured size. Real liners and caps are often amorphous, and ours are crystals. "}, {"for": ["coincidence interface of NiAl(110) with two sheets of graphene"], "about": "r²SCAN+rVV10 forms and saddles in the DFT code, from a learned potential's search, with the other methods as single points on those structures, scaled to their own lattices. They're at 0 K, with one defect in a small periodic cell. Each migration barrier counts from the lowest state in its own cell, so an interface that binds the mover can have a higher one than the crystal and still carry more. A migration barrier leaves out the cost of forming the defect. Antisites weren't sought beside a guest, while one of the host's own defects stands for any small group that was found with that atom less or more. Guests weren't tried inside the liner or cap. This sort missed its lab check, of activation energies along wires' interfaces. Differences between liners or caps were off by 0.39 eV, or 128% of their measured size. Real liners and caps are often amorphous, and ours are crystals. "}], "members": [{"member": "coincidence interface of NiAl(110) with N-terminated wurtzite AlN(000-1)", "note": "At the interface a lone Ni vacancy's lowest route passes through antisites in r²SCAN. Those weren't sought systematically beside the guest, so the guest's barrier may be too high, and its values don't compare with that vacancy's. The clean interface already has Ni on a site of the crystal's Al (2.8 Å from the plane). Sites here are named by their atoms in the clean cell. So a guest or vacancy in such an atom's place is really on the other sublattice, and its binding includes that antisite's removal, while the other element in its place restores the crystal's order.", "r²SCAN": -3.94, "PBEsol": -3.57, "RPBE": -3.52}, {"member": "coincidence interface of NiAl(110) with O-terminated α-quartz SiO2(0001)", "note": "The migration barrier in the easiest direction may be too high, as a route that might be lower wasn't finished. At the interface a lone Ni vacancy's lowest route passes through antisites in r²SCAN. Those weren't sought systematically beside the guest, so the guest's barrier may be too high, and its values don't compare with that vacancy's. The clean interface already has Ni on sites of the crystal's Al (1.3 to 1.6 Å from the plane). Sites here are named by their atoms in the clean cell. So a guest or vacancy in such an atom's place is really on the other sublattice, and its binding includes that antisite's removal, while the other element in its place restores the crystal's order.", "r²SCAN": -5.92, "PBEsol": -5.26, "RPBE": -5.29}, {"member": "coincidence interface of NiAl(110) with Ru(0001)", "note": "For Cl in place of Ni, with one Ni vacancy, at the interface: its route along [1-10] passes a form with an atom on another element's site, and such routes weren't sought systematically. At the interface a lone Ni vacancy's lowest route passes through antisites in r²SCAN. Those weren't sought systematically beside the guest, so the guest's barrier may be too high, and its values don't compare with that vacancy's.", "r²SCAN": -1.7, "PBEsol": -1.58, "RPBE": -1.42}, {"member": "coincidence interface of NiAl(110) with Si-terminated 3C-SiC(111)", "note": "For Cl in place of Ni, with one Ni vacancy, at the interface: its route along [1-10] passes a form with an atom on another element's site, and such routes weren't sought systematically.", "r²SCAN": -2.78, "PBEsol": -2.37, "RPBE": -2.42}, {"member": "coincidence interface of NiAl(110) with Ta-terminated WC-type TaN(0001)", "note": "For Cl in place of Ni, with one Ni vacancy, at the interface: its route along [001] passes a form with an atom on another element's site, and such routes weren't sought systematically. At the interface a lone Ni vacancy's lowest route passes through antisites in r²SCAN. Those weren't sought systematically beside the guest, so the guest's barrier may be too high, and its values don't compare with that vacancy's.", "r²SCAN": -1.98, "PBEsol": -1.85, "RPBE": -1.66}, {"member": "coincidence interface of NiAl(110) with bcc Ta(110)", "note": "For Cl in place of Ni, with one Ni vacancy, at the interface: its route along [001] passes a form with an atom on another element's site, and such routes weren't sought systematically. At the interface a lone Ni vacancy's lowest route passes through antisites in r²SCAN. Those weren't sought systematically beside the guest, so the guest's barrier may be too high, and its values don't compare with that vacancy's.", "r²SCAN": -1.49, "PBEsol": -1.4, "RPBE": -1.15}, {"member": "coincidence interface of NiAl(110) with two sheets of graphene", "note": "For Cl in place of Ni, with one Ni vacancy, at the interface: its route along [001] passes a form with an atom on another element's site, and such routes weren't sought systematically.", "r²SCAN+rVV10": -4.27, "rev-vdW-DF2": -3.73, "RPBE+D4": -4.17}], "agreement": {"margin": 0.05, "all methods": {"on_each_member's_sign": {"agree": 7, "disagree": 0}, "on_each_pair's_order": {"agree": 15, "disagree": 0}}, "PBEsol against r²SCAN": {"on_each_member's_sign": {"agree": 6, "disagree": 0}, "on_each_pair's_order": {"agree": 15, "disagree": 0}, "mean_difference": 0.297, "mean_absolute_difference_as_percent_of_the_mean_size": 10.0, "mean_absolute_difference_in_changes_between_members_as_percent_of_their_mean_size": 13.3}, "RPBE against r²SCAN": {"on_each_member's_sign": {"agree": 6, "disagree": 0}, "on_each_pair's_order": {"agree": 15, "disagree": 0}, "mean_difference": 0.392, "mean_absolute_difference_as_percent_of_the_mean_size": 13.2, "mean_absolute_difference_in_changes_between_members_as_percent_of_their_mean_size": 7.0}}}, {"quantity": "migration barrier in the easiest direction less the perfect crystal's, in eV", "methods_and_checks": [{"for": ["coincidence interface of NiAl(110) with N-terminated wurtzite AlN(000-1)", "coincidence interface of NiAl(110) with O-terminated α-quartz SiO2(0001)", "coincidence interface of NiAl(110) with Ru(0001)", "coincidence interface of NiAl(110) with Si-terminated 3C-SiC(111)", "coincidence interface of NiAl(110) with Ta-terminated WC-type TaN(0001)", "coincidence interface of NiAl(110) with bcc Ta(110)"], "about": "r²SCAN forms and saddles in the DFT code, from a learned potential's search, with the other methods as single points on those structures, scaled to their own lattices. They're at 0 K, with one defect in a small periodic cell. Each migration barrier counts from the lowest state in its own cell, so an interface that binds the mover can have a higher one than the crystal and still carry more. A migration barrier leaves out the cost of forming the defect. Antisites weren't sought beside a guest, while one of the host's own defects stands for any small group that was found with that atom less or more. Guests weren't tried inside the liner or cap. This sort missed its lab check, of activation energies along wires' interfaces. Differences between liners or caps were off by 0.39 eV, or 128% of their measured size. Real liners and caps are often amorphous, and ours are crystals."}, {"for": ["coincidence interface of NiAl(110) with two sheets of graphene"], "about": "r²SCAN+rVV10 forms and saddles in the DFT code, from a learned potential's search, with the other methods as single points on those structures, scaled to their own lattices. They're at 0 K, with one defect in a small periodic cell. Each migration barrier counts from the lowest state in its own cell, so an interface that binds the mover can have a higher one than the crystal and still carry more. A migration barrier leaves out the cost of forming the defect. Antisites weren't sought beside a guest, while one of the host's own defects stands for any small group that was found with that atom less or more. Guests weren't tried inside the liner or cap. This sort missed its lab check, of activation energies along wires' interfaces. Differences between liners or caps were off by 0.39 eV, or 128% of their measured size. Real liners and caps are often amorphous, and ours are crystals."}], "members": [{"member": "coincidence interface of NiAl(110) with N-terminated wurtzite AlN(000-1)", "note": "At the interface a lone Ni vacancy's lowest route passes through antisites in r²SCAN. Those weren't sought systematically beside the guest, so the guest's barrier may be too high, and its values don't compare with that vacancy's. The clean interface already has Ni on a site of the crystal's Al (2.8 Å from the plane). Sites here are named by their atoms in the clean cell. So a guest or vacancy in such an atom's place is really on the other sublattice, and its binding includes that antisite's removal, while the other element in its place restores the crystal's order.", "r²SCAN": 0.13, "PBEsol": 0.22, "RPBE": 0.34}, {"member": "coincidence interface of NiAl(110) with O-terminated α-quartz SiO2(0001)", "note": "The migration barrier in the easiest direction may be too high, as a route that might be lower wasn't finished. At the interface a lone Ni vacancy's lowest route passes through antisites in r²SCAN. Those weren't sought systematically beside the guest, so the guest's barrier may be too high, and its values don't compare with that vacancy's. The clean interface already has Ni on sites of the crystal's Al (1.3 to 1.6 Å from the plane). Sites here are named by their atoms in the clean cell. So a guest or vacancy in such an atom's place is really on the other sublattice, and its binding includes that antisite's removal, while the other element in its place restores the crystal's order.", "r²SCAN": -0.28, "PBEsol": 0.05, "RPBE": -0.17}, {"member": "coincidence interface of NiAl(110) with Ru(0001)", "note": "For Cl in place of Ni, with one Ni vacancy, at the interface: its route along [1-10] passes a form with an atom on another element's site, and such routes weren't sought systematically. At the interface a lone Ni vacancy's lowest route passes through antisites in r²SCAN. Those weren't sought systematically beside the guest, so the guest's barrier may be too high, and its values don't compare with that vacancy's.", "r²SCAN": -0.45, "PBEsol": -0.37, "RPBE": -0.36}, {"member": "coincidence interface of NiAl(110) with Si-terminated 3C-SiC(111)", "note": "For Cl in place of Ni, with one Ni vacancy, at the interface: its route along [1-10] passes a form with an atom on another element's site, and such routes weren't sought systematically.", "r²SCAN": 0.16, "PBEsol": 0.32, "RPBE": 0.18}, {"member": "coincidence interface of NiAl(110) with Ta-terminated WC-type TaN(0001)", "note": "For Cl in place of Ni, with one Ni vacancy, at the interface: its route along [001] passes a form with an atom on another element's site, and such routes weren't sought systematically. At the interface a lone Ni vacancy's lowest route passes through antisites in r²SCAN. Those weren't sought systematically beside the guest, so the guest's barrier may be too high, and its values don't compare with that vacancy's.", "r²SCAN": 1.04, "PBEsol": 0.99, "RPBE": 0.92}, {"member": "coincidence interface of NiAl(110) with bcc Ta(110)", "note": "For Cl in place of Ni, with one Ni vacancy, at the interface: its route along [001] passes a form with an atom on another element's site, and such routes weren't sought systematically. At the interface a lone Ni vacancy's lowest route passes through antisites in r²SCAN. Those weren't sought systematically beside the guest, so the guest's barrier may be too high, and its values don't compare with that vacancy's.", "r²SCAN": -0.84, "PBEsol": -0.78, "RPBE": -0.74}, {"member": "coincidence interface of NiAl(110) with two sheets of graphene", "note": "For Cl in place of Ni, with one Ni vacancy, at the interface: its route along [001] passes a form with an atom on another element's site, and such routes weren't sought systematically.", "r²SCAN+rVV10": -0.41, "rev-vdW-DF2": -0.24, "RPBE+D4": -0.3}], "agreement": {"margin": 0.05, "all methods": {"on_each_member's_sign": {"agree": 6, "disagree": 0, "too_close_to_tell": 1}, "on_each_pair's_order": {"agree": 14, "disagree": 1}}, "PBEsol against r²SCAN": {"on_each_member's_sign": {"agree": 5, "disagree": 0, "too_close_to_tell": 1}, "on_each_pair's_order": {"agree": 14, "disagree": 0, "too_close_to_tell": 1}, "mean_difference": 0.112, "mean_absolute_difference_as_percent_of_the_mean_size": 26.6, "mean_absolute_difference_in_changes_between_members_as_percent_of_their_mean_size": 19.0}, "RPBE against r²SCAN": {"on_each_member's_sign": {"agree": 6, "disagree": 0}, "on_each_pair's_order": {"agree": 14, "disagree": 0, "too_close_to_tell": 1}, "mean_difference": 0.0683, "mean_absolute_difference_as_percent_of_the_mean_size": 22.4, "mean_absolute_difference_in_changes_between_members_as_percent_of_their_mean_size": 16.6}}}, {"quantity": "activation energy of that mover's dilute flux in the easiest direction less the perfect crystal's, in eV (with the segregation energy counted)", "methods_and_checks": [{"for": ["coincidence interface of NiAl(110) with N-terminated wurtzite AlN(000-1)", "coincidence interface of NiAl(110) with O-terminated α-quartz SiO2(0001)", "coincidence interface of NiAl(110) with Ru(0001)", "coincidence interface of NiAl(110) with Si-terminated 3C-SiC(111)", "coincidence interface of NiAl(110) with Ta-terminated WC-type TaN(0001)", "coincidence interface of NiAl(110) with bcc Ta(110)"], "about": "r²SCAN forms and saddles in the DFT code, from a learned potential's search, with the other methods as single points on those structures, scaled to their own lattices. They're at 0 K, with one defect in a small periodic cell. Each migration barrier counts from the lowest state in its own cell, so an interface that binds the mover can have a higher one than the crystal and still carry more. A migration barrier leaves out the cost of forming the defect. Antisites weren't sought beside a guest, while one of the host's own defects stands for any small group that was found with that atom less or more. Guests weren't tried inside the liner or cap. This sort missed its lab check, of activation energies along wires' interfaces. Differences between liners or caps were off by 0.39 eV, or 128% of their measured size. Real liners and caps are often amorphous, and ours are crystals. "}, {"for": ["coincidence interface of NiAl(110) with two sheets of graphene"], "about": "r²SCAN+rVV10 forms and saddles in the DFT code, from a learned potential's search, with the other methods as single points on those structures, scaled to their own lattices. They're at 0 K, with one defect in a small periodic cell. Each migration barrier counts from the lowest state in its own cell, so an interface that binds the mover can have a higher one than the crystal and still carry more. A migration barrier leaves out the cost of forming the defect. Antisites weren't sought beside a guest, while one of the host's own defects stands for any small group that was found with that atom less or more. Guests weren't tried inside the liner or cap. This sort missed its lab check, of activation energies along wires' interfaces. Differences between liners or caps were off by 0.39 eV, or 128% of their measured size. Real liners and caps are often amorphous, and ours are crystals. "}], "members": [{"member": "coincidence interface of NiAl(110) with N-terminated wurtzite AlN(000-1)", "note": "At the interface a lone Ni vacancy's lowest route passes through antisites in r²SCAN. Those weren't sought systematically beside the guest, so the guest's barrier may be too high, and its values don't compare with that vacancy's. The clean interface already has Ni on a site of the crystal's Al (2.8 Å from the plane). Sites here are named by their atoms in the clean cell. So a guest or vacancy in such an atom's place is really on the other sublattice, and its binding includes that antisite's removal, while the other element in its place restores the crystal's order.", "r²SCAN": -3.81, "PBEsol": -3.35, "RPBE": -3.18}, {"member": "coincidence interface of NiAl(110) with O-terminated α-quartz SiO2(0001)", "note": "The migration barrier in the easiest direction may be too high, as a route that might be lower wasn't finished. At the interface a lone Ni vacancy's lowest route passes through antisites in r²SCAN. Those weren't sought systematically beside the guest, so the guest's barrier may be too high, and its values don't compare with that vacancy's. The clean interface already has Ni on sites of the crystal's Al (1.3 to 1.6 Å from the plane). Sites here are named by their atoms in the clean cell. So a guest or vacancy in such an atom's place is really on the other sublattice, and its binding includes that antisite's removal, while the other element in its place restores the crystal's order.", "r²SCAN": -6.2, "PBEsol": -5.21, "RPBE": -5.47}, {"member": "coincidence interface of NiAl(110) with Ru(0001)", "note": "For Cl in place of Ni, with one Ni vacancy, at the interface: its route along [1-10] passes a form with an atom on another element's site, and such routes weren't sought systematically. At the interface a lone Ni vacancy's lowest route passes through antisites in r²SCAN. Those weren't sought systematically beside the guest, so the guest's barrier may be too high, and its values don't compare with that vacancy's.", "r²SCAN": -2.14, "PBEsol": -1.95, "RPBE": -1.78}, {"member": "coincidence interface of NiAl(110) with Si-terminated 3C-SiC(111)", "note": "For Cl in place of Ni, with one Ni vacancy, at the interface: its route along [1-10] passes a form with an atom on another element's site, and such routes weren't sought systematically.", "r²SCAN": -2.62, "PBEsol": -2.05, "RPBE": -2.24}, {"member": "coincidence interface of NiAl(110) with Ta-terminated WC-type TaN(0001)", "note": "For Cl in place of Ni, with one Ni vacancy, at the interface: its route along [001] passes a form with an atom on another element's site, and such routes weren't sought systematically. At the interface a lone Ni vacancy's lowest route passes through antisites in r²SCAN. Those weren't sought systematically beside the guest, so the guest's barrier may be too high, and its values don't compare with that vacancy's.", "r²SCAN": -0.93, "PBEsol": -0.86, "RPBE": -0.74}, {"member": "coincidence interface of NiAl(110) with bcc Ta(110)", "note": "For Cl in place of Ni, with one Ni vacancy, at the interface: its route along [001] passes a form with an atom on another element's site, and such routes weren't sought systematically. At the interface a lone Ni vacancy's lowest route passes through antisites in r²SCAN. Those weren't sought systematically beside the guest, so the guest's barrier may be too high, and its values don't compare with that vacancy's.", "r²SCAN": -2.33, "PBEsol": -2.19, "RPBE": -1.88}, {"member": "coincidence interface of NiAl(110) with two sheets of graphene", "note": "For Cl in place of Ni, with one Ni vacancy, at the interface: its route along [001] passes a form with an atom on another element's site, and such routes weren't sought systematically.", "r²SCAN+rVV10": -4.67, "rev-vdW-DF2": -3.97, "RPBE+D4": -4.47}], "agreement": {"margin": 0.05, "all methods": {"on_each_member's_sign": {"agree": 7, "disagree": 0}, "on_each_pair's_order": {"agree": 14, "disagree": 1}}, "PBEsol against r²SCAN": {"on_each_member's_sign": {"agree": 6, "disagree": 0}, "on_each_pair's_order": {"agree": 14, "disagree": 1}, "mean_difference": 0.403, "mean_absolute_difference_as_percent_of_the_mean_size": 13.4, "mean_absolute_difference_in_changes_between_members_as_percent_of_their_mean_size": 19.5}, "RPBE against r²SCAN": {"on_each_member's_sign": {"agree": 6, "disagree": 0}, "on_each_pair's_order": {"agree": 15, "disagree": 0}, "mean_difference": 0.457, "mean_absolute_difference_as_percent_of_the_mean_size": 15.2, "mean_absolute_difference_in_changes_between_members_as_percent_of_their_mean_size": 11.3}}}]}